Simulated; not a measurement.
{"material": "Pmmm KAuO₂(010) on F-43m CdS(100)", "family": "junctions of semiconductors and insulators", "design": {"substrate": "CdS F-43m", "film": "KAuO2", "fit": 1}, "method": "One abrupt interface between two stoichiometric slabs in vacuum, at 0 K, with the film strained to the substrate. Indices are on the axes of each space group's standard setting. Each crystal was relaxed beforehand in r²SCAN+rVV10 in VASP. The learned potential PET-MAD ranked its faces and endings, and with D3 chose the arrangement, and but for magnetic metals and some other magnets set the film's thinning and inner displacements and each slab's far face, which DFT holds as they are. r²SCAN+rVV10 in our DFT code (PAW, 480 eV, dipole correction) relaxed up to 6 Å on each side of the interface, and the same atoms of each slab alone, for up to three pairs of endings. The values are those of the pair with the highest work of separation less the cost of its two cuts, which is the potential's less what the bare slabs gain in DFT. Band edges are those of the unstrained bulk crystals in HSE06, plus any spin–orbit shift from r²SCAN in VASP, lined up by the atoms' potentials in each slab's middle, and followed to the interface along any field there.", "check_against_measurements": {"summary": "The valence offsets were compared with published measurements on 103 pairs, whatever face was measured, and the conduction offsets on 40, many of them derived from measured gaps. They were 0.91 and 0.93 eV off (root mean square). Half of the valence offsets were within 0.38 eV, but 19 missed by over 1 eV, and the worst by 3.9 eV. Sorted afterwards, those with a face that is said to be made neutral by a partly filled plane, or with a warning of a field, did no better than predicting no change, and those with a gap of over 6 eV were about 1.2 eV off. The work and the dipole are unchecked. About a fifth of the library was added after this comparison: most of its magnets, ordered alloys and semimetals, every crystal of over 24 atoms, and those with Pr, Nd or a noble gas.", "properties": {"valence offset": {"bar": "missed, with a mean error in a change of 0.92 eV, against a bar of 0.35 and 1.76 for predicting no change", "least_change_taken_as_resolved": "0.95 eV"}, "conduction offset": {"bar": "missed, with a mean error in a change of 0.70 eV, against a bar of 0.35 and 1.42 for predicting no change", "least_change_taken_as_resolved": "0.95 eV"}}}, "known_limit": "Our DFT code often warns that a k-mesh, which is shifted off Γ, lacks the crystal's symmetry. For 107 bulk crystals with that warning, the HSE06 gaps were within 0.1 eV of VASP's. Its effect on the slabs is untested.", "warnings": ["Nothing tests how far the two crystals would react in time, or whether this interface could be grown. Other faces, endings or oxygen contents can give very different values."], "caution": "Some of these results are doubtful; see the notes after them.", "substrate": {"formula": "CdS", "space_group": "F-43m", "lattice_lengths_A": [5.862, 5.862, 5.862], "face": "(100)", "cells_in_the_ending": 2, "outer_planes_before_relaxing": "Cd, S₂ at 1.5 Å, Cd₂ at 2.9 Å", "on_the_relaxed_bare_face": "each element's outermost atom lies at a depth of 0.0 Å for Cd and 0.2 Å for S", "hse06_gap_eV": 2.11, "r2scan_rvv10_gap_without_spin_orbit_coupling_eV": 1.5, "spin_orbit_coupling_included": true, "bare_ionisation_energy_eV": 6.21, "bare_electron_affinity_eV": 4.1}, "film": {"formula": "KAuO2", "space_group": "Pmmm", "lattice_lengths_A": [3.025, 3.519, 5.806], "face": "(010)", "cells_in_the_ending": 2, "outer_planes_before_relaxing": "K, Au₂O₄ at 1.8 Å", "on_the_relaxed_bare_face": "each element's outermost atom lies at a depth of 0.0 Å for K, 1.5 Å for Au and 1.5 Å for O", "note": "The lattice lengths are the unstrained crystal's, and the bare levels the strained film's.", "hse06_gap_eV": 2.9, "r2scan_rvv10_gap_without_spin_orbit_coupling_eV": 1.52, "spin_orbit_coupling_included": true, "bare_ionisation_energy_eV": 3.78, "bare_electron_affinity_eV": 0.88}, "fit": "2 cells of KAuO₂(010) on 2 of CdS(100), with [100] along [001], in 34.4 Å² and 88 atoms; the film is strained by +1.0% and −3.1% in the plane and +0.5% along its normal", "values": {"valence_offset_eV": -0.45, "conduction_offset_eV": 0.34, "work_of_separation_J_per_m2": 0.65, "shortest_distance_across_A": 2.36, "interface_dipole_eV": -2.88, "alignment": "straddling (type I), with the lower conduction edge in CdS and the higher valence edge in CdS"}, "standard_errors": {}, "definitions": {"valence_offset_eV": "The film's valence edge less the substrate's.", "conduction_offset_eV": "The film's conduction edge less the substrate's.", "work_of_separation_J_per_m2": "The energy to part the interface into two relaxed slabs, with the film still strained.", "shortest_distance_across_A": "The shortest distance between an atom of the substrate and one of the film.", "interface_dipole_eV": "How far joining raises the film's levels against the substrate's, from where a common vacuum level puts them."}, "search": ["the learned potential PET-MAD, with D3's dispersion, relaxed 32 placings of 2 pairs of endings, and has a work of separation of 0.69 J/m² for this one", "CdS(100) is made neutral by a partly filled outer plane, and ends, before relaxing and in 2 cells of its face, in Cd, S₂ at 1.5 Å, Cd₂ at 2.9 Å", "KAuO₂(010) is made neutral by a partly filled outer plane, and ends, before relaxing and in 2 cells of its face, in K, Au₂O₄ at 1.8 Å"], "other_endings": ["in the same DFT with CdS ending in S, Cd₂ at 1.5 Å, S₂ at 2.9 Å, which ranks 0.73 J/m² behind: valence offset +1.47 eV, conduction offset +2.26 eV, dipole −2.57 eV and work of separation 0.23 J/m², with a bare ionisation energy of 7.82 eV for CdS and K–S nearest across (its joined cell's furthest atom, of Cd, moved 0.49 Å; less sure, for charge in r²SCAN's own bands)"], "bonding": "shortest distance across 2.36 Å (O–Cd, the film's atom first); contacts within 1.17 times their covalent radii and 0.7 Å of both atoms' shortest: O–Cd 2.9 per nm² at 2.36 Å, K–S 5.8 per nm² at 3.04–3.11 Å, Au–Cd 2.9 per nm² at 3.05 Å", "structure": {"cell_A": [[4.145, 4.145, 0.0], [-4.145, 4.145, 0.0], [0.0, 0.0, 60.48]], "symbols": "Cd S S Cd Cd S S Cd Cd S S Cd Cd S S Cd Cd S S Cd Cd S S Cd Cd S S Cd Cd S S Cd K Au O O Au O O K K Au O O Au O O K K Au O O Au O O K K Au O O Au O O K K Au O O Au O O K K Au O O Au O O K K Au O O Au O O K", "substrate_atoms": 32, "positions_from_the_learned_potential_A": [[0.0, 8.28, 6.7], [1.82, 4.14, 6.91], [-1.82, 4.14, 6.9], [-2.07, 6.21, 8.39], [2.07, 6.22, 8.4], [0.0, 2.06, 9.88], [-0.0, 6.23, 9.88], [-0.0, 0.0, 11.33], [-0.0, 4.15, 11.33], [2.07, 4.15, 12.79], [-2.07, 4.15, 12.79], [-2.07, 6.22, 14.26], [-2.07, 2.07, 14.26], [-0.0, 2.07, 15.72], [-0.0, 6.22, 15.72], [-4.15, 4.15, 17.19], [0.0, 4.15, 17.19], [2.07, 4.15, 18.66], [-2.07, 4.15, 18.66], [2.07, 2.07, 20.12], [-2.07, 2.07, 20.12], [-0.0, 2.07, 21.59], [-0.0, 6.22, 21.59], [-4.15, 4.15, 23.05], [0.0, 4.15, 23.05], [2.07, 4.14, 24.51], [-2.07, 4.14, 24.49], [2.04, 2.05, 25.97], [-2.08, 2.08, 25.97], [-0.02, 1.94, 27.46], [-0.02, 6.37, 27.42], [0.29, 4.18, 28.33], [-0.38, 6.2, 53.78], [1.69, 4.13, 52.19], [1.76, 6.13, 52.24], [3.68, 4.21, 52.24], [-0.38, 2.06, 52.24], [-0.3, 4.06, 52.23], [1.62, 2.14, 52.23], [-0.38, 6.21, 50.4], [-2.45, 4.14, 50.58], [1.69, 4.14, 48.69], [1.76, 6.14, 48.7], [3.69, 4.21, 48.7], [-0.38, 2.06, 48.69], [-0.31, 4.06, 48.69], [1.62, 2.14, 48.7], [-0.38, 6.21, 46.94], [-2.45, 4.14, 46.94], [1.7, 4.14, 45.17], [1.77, 6.13, 45.17], [3.7, 4.22, 45.17], [-0.38, 2.07, 45.17], [-0.31, 4.06, 45.17], [1.63, 2.14, 45.17], [-0.38, 6.21, 43.4], [-2.45, 4.14, 43.4], [1.7, 4.14, 41.63], [1.77, 6.13, 41.63], [3.7, 4.22, 41.63], [-0.38, 2.07, 41.63], [-0.31, 4.06, 41.63], [1.63, 2.14, 41.63], [-0.38, 6.21, 39.87], [-2.45, 4.14, 39.87], [1.7, 4.14, 38.1], [1.77, 6.13, 38.1], [3.7, 4.22, 38.1], [-0.38, 2.07, 38.1], [-0.31, 4.06, 38.1], [1.63, 2.14, 38.1], [-0.38, 6.21, 36.33], [-2.45, 4.14, 36.33], [1.69, 4.15, 34.57], [1.76, 6.15, 34.58], [3.69, 4.22, 34.65], [-0.39, 2.07, 34.57], [-0.31, 4.08, 34.48], [1.62, 2.15, 34.56], [-0.42, 6.2, 32.67], [-2.49, 4.15, 32.88], [1.69, 4.2, 31.0], [1.74, 6.2, 31.11], [3.62, 4.34, 31.4], [-0.41, 2.15, 31.08], [-0.29, 4.11, 30.6], [1.59, 2.21, 30.99], [-2.83, 4.09, 29.42]], "relaxed_positions_A": [[0.0, 8.28, 6.7], [1.82, 4.14, 6.91], [-1.82, 4.14, 6.9], [-2.07, 6.21, 8.39], [2.07, 6.22, 8.4], [0.0, 2.06, 9.88], [-0.0, 6.23, 9.88], [0.0, 0.0, 11.33], [0.0, 4.15, 11.33], [2.07, 4.15, 12.79], [-2.07, 4.15, 12.79], [-2.07, 6.22, 14.26], [-2.07, 2.07, 14.26], [0.0, 2.07, 15.72], [0.0, 6.22, 15.72], [-4.15, 4.15, 17.19], [0.0, 4.15, 17.19], [2.07, 4.15, 18.66], [-2.07, 4.15, 18.66], [2.07, 2.07, 20.12], [-2.07, 2.07, 20.12], [0.0, 2.07, 21.59], [0.0, 6.22, 21.59], [-4.15, 4.15, 23.05], [0.0, 4.15, 23.05], [2.07, 4.14, 24.52], [-2.07, 4.14, 24.5], [2.04, 2.06, 25.96], [-2.09, 2.08, 25.96], [-0.03, 1.93, 27.47], [-0.03, 6.38, 27.44], [0.27, 4.17, 28.32], [-0.38, 6.2, 53.78], [1.69, 4.13, 52.19], [1.77, 6.12, 52.24], [3.69, 4.2, 52.24], [-0.38, 2.06, 52.24], [-0.3, 4.06, 52.23], [1.62, 2.14, 52.23], [-0.37, 6.2, 50.4], [-2.45, 4.13, 50.58], [1.7, 4.13, 48.69], [1.77, 6.13, 48.7], [3.7, 4.2, 48.7], [-0.38, 2.06, 48.69], [-0.31, 4.06, 48.7], [1.62, 2.13, 48.7], [-0.37, 6.21, 46.94], [-2.44, 4.13, 46.94], [1.7, 4.13, 45.17], [1.77, 6.13, 45.17], [3.7, 4.21, 45.17], [-0.37, 2.06, 45.17], [-0.3, 4.06, 45.17], [1.63, 2.14, 45.17], [-0.37, 6.21, 43.4], [-2.44, 4.13, 43.4], [1.7, 4.13, 41.63], [1.77, 6.13, 41.64], [3.7, 4.21, 41.64], [-0.37, 2.06, 41.63], [-0.3, 4.06, 41.64], [1.63, 2.14, 41.64], [-0.37, 6.21, 39.87], [-2.44, 4.13, 39.87], [1.7, 4.13, 38.1], [1.77, 6.13, 38.1], [3.7, 4.21, 38.1], [-0.37, 2.06, 38.1], [-0.3, 4.06, 38.1], [1.63, 2.14, 38.1], [-0.37, 6.21, 36.33], [-2.44, 4.13, 36.33], [1.69, 4.14, 34.57], [1.76, 6.14, 34.58], [3.69, 4.22, 34.66], [-0.38, 2.07, 34.57], [-0.31, 4.07, 34.48], [1.62, 2.14, 34.55], [-0.42, 6.2, 32.68], [-2.49, 4.15, 32.89], [1.69, 4.21, 31.03], [1.75, 6.2, 31.11], [3.63, 4.34, 31.42], [-0.4, 2.15, 31.08], [-0.28, 4.11, 30.61], [1.59, 2.21, 31.0], [-2.83, 4.09, 29.45]], "largest_force_eV_per_A": 0.037}, "notes_on_the_results": {"warnings": ["CdS's bare levels, and so the dipole, are those of its partly filled plane, and may be far from a real surface's. So may the line-up, where the crystals hardly bond.", "KAuO₂'s bare levels, and so the dipole, are those of its partly filled plane, and may be far from a real surface's. So may the line-up, where the crystals hardly bond.", "Alone, the slab of CdS has rearranged, moving an atom of Cd by 1.2 Å. Its bare levels are that slab's, and the work is measured against it."]}, "run_times": ["structure search with the learned potential PET-MAD and D3 (88 atoms): 277 s on 16 vCPUs (AMD EPYC).", "r²SCAN+rVV10 potentials and edges of a bulk crystal in our DFT code, 2 runs (2 to 4 atoms): 5 to 13 s each on 16 vCPUs (AMD EPYC, Intel Xeon).", "HSE06 band edges of a bulk crystal in our DFT code, 2 runs (2 to 4 atoms): 7 to 8 s each on 16 vCPUs (Intel Xeon).", "r²SCAN+rVV10 relaxation of a slab in our DFT code, 5 runs (32 to 88 atoms): 53 to 718 s each on 16 vCPUs (Intel Xeon).", "r²SCAN+rVV10 single point of a slab in our DFT code, 5 runs (32 to 88 atoms): 18 to 168 s each on 16 vCPUs (AMD EPYC, Intel Xeon)."]}